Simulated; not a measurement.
{"title": "C dissolved in Ru₂Al₃, between its sites and at its vacancies", "series": ["C in intermetallic compounds, at vacancies", "C in intermetallic compounds, between the sites", "Light impurities in Ru₂Al₃, at Al vacancies", "Light impurities in Ru₂Al₃, at Ru vacancies", "Light impurities in Ru₂Al₃, between the sites"], "method": "Plane-wave PAW DFT in VASP 6.6.1, in a neutral periodic cell of the ideal crystal, of fixed size, with no spin–orbit coupling. The supercells have no spin, though PBEsol tested the guest's main structures for a moment. The learned potentials PET-MAD-S 1.6 and PET-OMat-S 1.0 proposed structures and shaped the optimiser's steps, and give none of the values. r²SCAN relaxed them with quicker settings: a coarse 2×2×2 k-mesh, a smearing of 0.2 eV, a cutoff of 400 eV, and softer PAW datasets, some with fewer semicore shells. Those also gave the guest's force constants, by central differences with the host held still. Its final energies are single points at 500 eV, with the recommended or harder datasets, on a 5×5×5 mesh in the coarse mesh's density (Harris's energy), extrapolated from a smearing of 0.1 eV to none. For those each structure was given any symmetry that it had within 0.1 Å, and stretched to those datasets' lattice, which was relaxed at 800 eV. r²SCAN+rVV10, PBEsol and RPBE gave single points at those structures on the coarse mesh, stretched to each one's own lattice (for r²SCAN+rVV10 only to first order, by the pressure), and take r²SCAN's correction for the mesh and its force constants. Each relaxed its own gases and elements.", "search": "Each potential relaxed the guest from starts all over the crystal and within 2.8 Å of each vacancy, and shook the lowest forms. Forms with a neighbour of another element in the vacancy, and the guest at that neighbour's site, were also sought. r²SCAN screened the unlike low ones by single points, and relaxed the likeliest. A lower form can be missed, and the guest meets no other defect or guest. Twenty random cases were searched again, harder and from another seed but with the same potentials. They gave no lower interstitial, and one trap that was 0.04 eV lower. ", "definitions": "A solution energy is that of putting one guest atom in the crystal, in the lowest form found, and is positive where that costs energy. It's static unless it has the zero-point energies, of the guest and the gas alone. At a vacancy the guest may take the empty site or lie beside it, and the removed atom joins its own pure element (face-centred cubic Al; hexagonal close-packed Ru), so those energies are lower in a crystal that is poor in that element, and the sites are not for one equilibrium. A binding energy is that gained when an interstitial guest meets a vacancy that is already there. A solubility is the guests per host atom in equilibrium with 1 bar of each named gas, for an ideal gas and guests that don't meet. Above about −2 it only says how far the guest's activity must fall for the solution to be dilute, and any compound that the guest forms with the host would cap it. Values at a temperature count the guest's own harmonic vibrations and its equivalent places, but not the host's vibrations, expansion, melting or changes of phase, which can be worth a decade or two. A relaxation volume is the defect's swelling of the crystal at a fixed shape: the rise in the cell's pressure times its volume, over the bulk modulus for an even scaling of the perfect crystal. A free crystal's can differ much where the crystal is anisotropic or its atoms shift under pressure, and a small one even in sign. The strain energy is roughly what the even swelling would release, and hasn't been taken off.", "known_errors": "We found no sound measurement for this sort of guest and host, so these values are unchecked. In tests, a still finer mesh moved solution and binding energies by up to 0.07 eV (6%) in eight cases, harder datasets at 600 eV by up to 0.04 eV (1%) in six, and a self-consistent density moved five solution energies by up to 0.03 eV (1%). Seventeen metals' vacancies were within 3% of a second program's. The fine mesh's own correction can be 0.6 eV (20 to 60%), so the other methods, which borrow it, aren't wholly independent. The cell's size wasn't tested. Relaxation volumes come from the coarse mesh, and were up to 12% off for five interstitials, and probably about 20% for copper's vacancy, though one doubtful test gave 50%.", "host": {"name": "Ru₂Al₃", "structure": "Os₂Al₃ type", "space_group": "I4/mmm (139)", "r²SCAN lattice constants, Å": [3.077, 3.077, 14.277], "r²SCAN bulk modulus, under a uniform stretch with no relaxation, GPa": 199, "supercell": "125 sites, about 13 Å or more from their images", "formation energy, eV per atom": {"r²SCAN": -0.78, "r²SCAN+rVV10": -0.76, "PBEsol": -0.67, "RPBE": -0.68}, "r²SCAN mean Bader charges, e": {"Ru": -2.85, "Al": 1.9}}, "forms": {"as an interstitial": {"solution energy, eV": {"from diamond": {"static": {"r²SCAN": 1.76, "r²SCAN+rVV10": 1.76, "PBEsol": 1.61, "RPBE": 1.64}}, "from CH₄, leaving H₂": {"static": {"r²SCAN": 3.1, "r²SCAN+rVV10": 2.98, "PBEsol": 2.9, "RPBE": 3.09}, "with zero-point energies": {"r²SCAN": 2.55, "r²SCAN+rVV10": 2.43, "PBEsol": 2.36, "RPBE": 2.56}}}, "agreement": "r²SCAN, r²SCAN+rVV10, PBEsol and RPBE put the static solution energy from diamond from 1.61 to 1.76 eV, a spread of 9% of r²SCAN's value.", "log₁₀ of the solubility in this form": {"under CH₄ and H₂": {"100 °C": {"r²SCAN": -31.8, "r²SCAN+rVV10": -30.1, "PBEsol": -29.2, "RPBE": -31.9}, "400 °C": {"r²SCAN": -15.5, "r²SCAN+rVV10": -14.6, "PBEsol": -14.1, "RPBE": -15.6}, "800 °C": {"r²SCAN": -7.7, "r²SCAN+rVV10": -7.1, "PBEsol": -6.8, "RPBE": -7.8}}}, "r²SCAN's lowest form": {"form": "The guest lies 1.54 Å from the nearest site, which is one of Al.", "guest's nearest atoms' distances, Å": {"Al": [1.96, 1.96], "Ru": [2.07, 2.07, 2.07, 2.07]}, "guest's Bader charge, e": -1.59, "guest's Bader volume, Å³": 10.1, "quanta of the guest's vibrations, meV": [67, 68, 95], "relaxation volume, Å³": 8.0, "strain energy of the fixed cell, eV": 0.02, "atoms around the guest (x y z from it, Å)": "Al 0.00 1.96 0.00; Al 0.00 -1.96 0.00; Ru -1.48 0.00 -1.46; Ru 1.48 0.00 -1.46; Ru -1.48 0.00 1.46; Ru 1.48 0.00 1.46; Al 0.00 1.59 -2.81; Al 0.00 -1.59 -2.81; Al 0.00 1.59 2.81; Al 0.00 -1.59 2.81; Al -3.08 1.58 0.00; Al 3.08 1.58 0.00; Al -3.08 -1.58 0.00; Al 3.08 -1.58 0.00"}}, "at the Al vacancy": {"site": "Al has 2 kinds of site, and its lowest vacancy found is on the Wyckoff site 4e with or without the guest.", "lone vacancy's formation energy, eV": {"r²SCAN": 3.29, "r²SCAN+rVV10": 3.36, "PBEsol": 3.15, "RPBE": 2.9}, "solution energy, with the making of the vacancy, eV": {"from diamond": {"static": {"r²SCAN": 2.76, "r²SCAN+rVV10": 2.79, "PBEsol": 2.5, "RPBE": 2.46}}, "from CH₄, leaving H₂": {"static": {"r²SCAN": 4.1, "r²SCAN+rVV10": 4.01, "PBEsol": 3.8, "RPBE": 3.91}, "with zero-point energies": {"r²SCAN": 3.53, "r²SCAN+rVV10": 3.44, "PBEsol": 3.24, "RPBE": 3.36}}}, "binding energy, eV": {"static": {"r²SCAN": 2.29, "r²SCAN+rVV10": 2.33, "PBEsol": 2.26, "RPBE": 2.08}, "with zero-point energies": {"r²SCAN": 2.31, "r²SCAN+rVV10": 2.35, "PBEsol": 2.27, "RPBE": 2.09}}, "agreement": "r²SCAN, r²SCAN+rVV10, PBEsol and RPBE put the static binding energy from 2.08 to 2.33 eV, a spread of 11% of r²SCAN's value.", "log₁₀ of the vacancies per host atom that would trap half of the guests": {"100 °C": {"r²SCAN": -31.6, "r²SCAN+rVV10": -32.1, "PBEsol": -31.1, "RPBE": -28.7}, "400 °C": {"r²SCAN": -17.7, "r²SCAN+rVV10": -18.0, "PBEsol": -17.5, "RPBE": -16.2}, "800 °C": {"r²SCAN": -11.3, "r²SCAN+rVV10": -11.5, "PBEsol": -11.2, "RPBE": -10.3}}, "in r²SCAN": {"form": "The guest lies 0.93 Å from the nearest site, which is one of Al. Site with no atom of its own within 0.7 Å: Al (0.9 Å from the guest).", "guest's nearest atoms' distances, Å": {"Ru": [2.05, 2.05, 2.05, 2.05], "Al": [2.1]}, "guest's Bader charge, e": -1.02, "guest's Bader volume, Å³": 10.1, "quanta of the guest's vibrations, meV": [64, 67, 67], "relaxation volume, Å³": -2.6, "strain energy of the fixed cell, eV": 0.0, "atoms around the guest (x y z from it, Å)": "Ru 1.43 -1.43 0.28; Ru -1.43 -1.43 0.28; Ru 1.43 1.43 0.28; Ru -1.43 1.43 0.28; Al 0.00 0.00 2.10; Al 3.12 0.00 -0.96; Al -3.12 0.00 -0.96; Al 0.00 -3.12 -0.96; Al 0.00 3.12 -0.96; Al -1.46 1.46 -2.53; Al 1.46 1.46 -2.53; Al -1.46 -1.46 -2.53; Al 1.46 -1.46 -2.53"}}, "at the Ru vacancy": {"lone vacancy's formation energy, eV": {"r²SCAN": 2.67, "r²SCAN+rVV10": 2.72, "PBEsol": 2.42, "RPBE": 2.34}, "solution energy, with the making of the vacancy, eV": {"from diamond": {"static": {"r²SCAN": 3.83, "r²SCAN+rVV10": 3.85, "PBEsol": 3.54, "RPBE": 3.55}}, "from CH₄, leaving H₂": {"static": {"r²SCAN": 5.17, "r²SCAN+rVV10": 5.07, "PBEsol": 4.84, "RPBE": 5.0}, "with zero-point energies": {"r²SCAN": 4.6, "r²SCAN+rVV10": 4.5, "PBEsol": 4.28, "RPBE": 4.45}}}, "binding energy, eV": {"static": {"r²SCAN": 0.6, "r²SCAN+rVV10": 0.64, "PBEsol": 0.49, "RPBE": 0.42}, "with zero-point energies": {"r²SCAN": 0.62, "r²SCAN+rVV10": 0.65, "PBEsol": 0.5, "RPBE": 0.44}}, "agreement": "r²SCAN, r²SCAN+rVV10, PBEsol and RPBE put the static binding energy from 0.42 to 0.64 eV, a spread of 37% of r²SCAN's value.", "log₁₀ of the vacancies per host atom that would trap half of the guests": {"100 °C": {"r²SCAN": -8.8, "r²SCAN+rVV10": -9.3, "PBEsol": -7.3, "RPBE": -6.4}, "400 °C": {"r²SCAN": -5.1, "r²SCAN+rVV10": -5.4, "PBEsol": -4.3, "RPBE": -3.8}, "800 °C": {"r²SCAN": -3.4, "r²SCAN+rVV10": -3.6, "PBEsol": -2.9, "RPBE": -2.6}}, "in r²SCAN": {"form": "The guest lies 0.91 Å from the nearest site, which is one of Al. Site with no atom of its own within 0.7 Å: Al (0.9 Å from the guest). An atom of Al (4.0 Å from the guest) stands on a site of Ru.", "guest's nearest atoms' distances, Å": {"Ru": [2.05, 2.05, 2.05, 2.05], "Al": [2.09]}, "guest's Bader charge, e": -1.03, "guest's Bader volume, Å³": 10.3, "quanta of the guest's vibrations, meV": [64, 66, 66], "relaxation volume, Å³": 1.1, "strain energy of the fixed cell, eV": 0.0, "atoms around the guest (x y z from it, Å)": "Ru -1.44 1.44 0.29; Ru 1.44 1.44 0.29; Ru -1.44 -1.44 0.29; Ru 1.44 -1.44 0.29; Al 0.00 0.00 2.09; Al 0.00 3.12 -0.93; Al -3.12 0.00 -0.93; Al 3.12 0.00 -0.93; Al 0.00 -3.12 -0.93; Al 1.55 -1.55 -2.44; Al -1.55 -1.55 -2.44; Al 1.55 1.55 -2.44; Al -1.55 1.55 -2.44"}}}, "run_times": ["a perfect crystal, relaxed in r²SCAN in VASP, 5 runs (1 to 5 atoms): 50 to 1,360 s each on 32 vCPUs (AMD EPYC).", "a perfect crystal, relaxed in PBEsol in VASP, 4 runs (1 to 5 atoms): 27 to 375 s each on 32 vCPUs (AMD EPYC).", "a perfect crystal, relaxed in RPBE in VASP, 4 runs (1 to 5 atoms): 27 to 685 s each on 32 vCPUs (AMD EPYC, Intel Xeon).", "a perfect crystal, relaxed in r²SCAN+rVV10 in VASP, 4 runs (1 to 5 atoms): 52 to 811 s each on 32 vCPUs (AMD EPYC, Intel Xeon).", "a reference gas, relaxed in r²SCAN in VASP, with its vibrations, 2 runs (2 to 5 atoms): 197 to 443 s each on 16 vCPUs (AMD EPYC).", "a reference gas, relaxed in PBEsol in VASP, with its vibrations, 2 runs (2 to 5 atoms): 195 to 223 s each on 16 vCPUs (AMD EPYC).", "a reference gas, relaxed in RPBE in VASP, with its vibrations, 2 runs (2 to 5 atoms): 90 to 269 s each on 16 vCPUs (AMD EPYC, Intel Xeon).", "a reference gas, relaxed in r²SCAN+rVV10 in VASP, with its vibrations, 2 runs (2 to 5 atoms): 550 to 2,214 s each on 16 vCPUs (AMD EPYC).", "single points in r²SCAN and r²SCAN+rVV10 in VASP, with Bader charges by critic2, and r²SCAN's levels on the fine mesh, 9 runs (124 to 126 atoms): 1,997 to 7,328 s each on 32 vCPUs (AMD EPYC, Intel Xeon).", "a PBEsol single point in VASP, on the coarse mesh, 9 runs (124 to 126 atoms): 639 to 1,027 s each on 16 vCPUs (AMD EPYC, Intel Xeon).", "a RPBE single point in VASP, on the coarse mesh, 9 runs (124 to 126 atoms): 545 to 1,156 s each on 16 vCPUs (AMD EPYC, Intel Xeon).", "a search for forms and paths with the learned potential PET-MAD-S 1.6, which only proposes structures (126 atoms): 593 s on 8 vCPUs (Intel Xeon).", "a search for forms and paths with the learned potential PET-OMat-S 1.0, which only proposes structures (126 atoms): 502 s on 8 vCPUs (Intel Xeon).", "the choice of the next runs, with any further paths from the learned potential PET-MAD-S 1.6, 8 runs: 1 to 4 s each on 4 vCPUs (AMD EPYC, Intel Xeon).", "a r²SCAN single point in VASP, to screen a proposed structure, 41 runs (124 to 126 atoms): 389 to 1,940 s each on 16 vCPUs (AMD EPYC, Intel Xeon).", "a r²SCAN relaxation in VASP, with the guest's force constants, 5 runs (125 to 126 atoms): 1,727 to 3,049 s each on 32 vCPUs (AMD EPYC, Intel Xeon).", "a r²SCAN search for a saddle in VASP, with the guest's force constants and a descent to its ends, 6 runs (126 atoms): 2,427 to 5,117 s each on 32 vCPUs (AMD EPYC, Intel Xeon).", "a r²SCAN search for a saddle in VASP, from an elastic band, with the guest's force constants and a descent to its ends (126 atoms): 16,736 s on 32 vCPUs (AMD EPYC).", "PBEsol single points in VASP, with and without spin, 4 runs (125 to 126 atoms): 1,256 to 1,988 s each on 16 vCPUs (AMD EPYC).", "a search for single sites' forms with the learned potential PET-MAD-S 1.6, which only proposes structures, 2 runs (124 atoms): 373 to 546 s each on 4 vCPUs (AMD EPYC).", "a search for single sites' forms with the learned potential PET-OMat-S 1.0, which only proposes structures, 2 runs (124 atoms): 271 to 340 s each on 4 vCPUs (AMD EPYC).", "a r²SCAN relaxation in VASP, 3 runs (124 atoms): 877 to 1,024 s each on 32 vCPUs (AMD EPYC).", "a search for the guest's forms at a vacancy with the learned potential PET-MAD-S 1.6, which only proposes structures, 4 runs (125 atoms): 251 to 517 s each on 8 vCPUs (AMD EPYC, Intel Xeon).", "a search for the guest's forms at a vacancy with the learned potential PET-OMat-S 1.0, which only proposes structures, 2 runs (125 atoms): 310 to 404 s each on 8 vCPUs (AMD EPYC)."]}